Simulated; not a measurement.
{"formula": "Ca3GdSb3", "space_group": "Cc", "property": "Bader charges", "method": {"name": "r²SCAN+rVV10, with Bader's analysis of the density", "program": "our DFT code", "known_error": "In our tests on over 100 crystals, our DFT code's and VASP's mean charges of an element differed by 0.01 e in the median, and by about 0.3 e at most, in perchlorates, where our DFT code's match a calculation with all the electrons."}, "notes": ["A Bader charge is not an oxidation state: in a salt it's usually smaller, and in an alloy it also counts how the atoms share the space.", "Our own script averages the atoms' charges, and gives any maximum of the density on a bond between two like atoms of a non-metal or metalloid to those atoms.", "The values leave out spin–orbit coupling.", "The remaining notes are on the crystal's structure and ground state.", "Without spin–orbit coupling, a narrow gap in r²SCAN+rVV10 of a compound of Sb, Te, Hg or Tl can be too wide as well as too narrow.", "With spin–orbit coupling a gap in r²SCAN+rVV10 is usually too narrow, so it needn't be nearer the real one than the gap without.", "r²SCAN+rVV10 can choose the wrong magnetic order, or give one to a crystal that really has none."], "structure": {"cell": {"a": 9.401, "b": 13.217, "c": 8.162, "beta": 125.14}, "sites": [["Ca", "4a", 0, 0.0007, 0], ["Ca", "4a", 0.101, 0.2483, 0.2127], ["Ca", "4a", 0.3149, 0.1791, 0.8486], ["Gd", "4a", 0.0691, 0.4267, 0.854], ["Sb", "4a", 0.2431, 0.3794, 0.6043], ["Sb", "4a", 0.3162, 0.0608, 0.4823], ["Sb", "4a", 0.4287, 0.3106, 0.2246]], "relaxed_in": "r²SCAN+rVV10", "starting_structure": "a guess, made by putting other elements into another crystal's structure, and relaxing or resizing it with learned potentials"}, "values": {"mean_charges_e": {"Ca": 1.38, "Gd": 1.57, "Sb": -1.91}, "mean_basin_volumes_Å3": {"Ca": 15.2, "Gd": 20.3, "Sb": 47.2}}, "ground_state": {"method": "r²SCAN+rVV10", "program": "our DFT code", "energy_above_hull_meV_per_atom": 0, "magnetic_order": "antiferromagnetic"}, "run_times": {"this_property": ["Our DFT code, r²SCAN+rVV10 single point with Bader charges (14 atoms, 96 k-points, spin-polarised): 71 s on 16 vCPUs (AMD EPYC)."]}}